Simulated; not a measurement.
{"formula": "Na4Ra3P4", "space_group": "Immm", "property": "band gap", "method": {"name": "HSE06, without phonons or spin–orbit coupling, but for the values that name the coupling", "program": "dft", "known_error": "In our tests on 27 semiconductors to which it gave under 1 eV, HSE06 missed the measured gap by 0.2 eV on average."}, "notes": ["HSE06's band edges were sought on its k-mesh, at points where the ground state's bands lie at or near their edges, and where its own levels pointed to a narrower gap. So a place that symmetry doesn't fix is usually taken from those bands, and is only rough.", "The change that spin–orbit coupling makes to the gap is from HSE06 made self-consistent with it.", "Coordinates of k are in the reciprocal axes of the conventional cell.", "The remaining notes are on the crystal's structure and ground state.", "Nearly all the compounds of Ra from which the hull is built are copies of like elements' compounds, so a missing competing phase is likelier than usual."], "structure": {"cell": {"a": 4.907, "b": 7.493, "c": 16.217}, "sites": [["Na", "8l", 0, 0.3001, 0.3242], ["Ra", "2a", 0, 0, 0], ["Ra", "4j", 0.5, 0, 0.3722], ["P", "4h", 0, 0.1529, 0.5], ["P", "4i", 0, 0, 0.2086]], "relaxed_in": "r²SCAN+rVV10", "starting_structure": "a guess, made by putting other elements into another crystal's structure, with its cell estimated from like compounds, by learned potentials and a fit to DFT's volumes"}, "values": {"band_gap_eV": 0.97, "gap_type": "indirect", "valence_top_at": "zone-boundary point k = (0, 0, 1)", "conduction_bottom_at": "near k = (0, 0.48, 0)", "least_direct_gap_eV": 1.1, "least_direct_gap_at": "near k = (0, 0.48, 0)", "band_gap_with_spin_orbit_eV": 0.97, "least_direct_gap_with_spin_orbit_eV": 1.05}, "ground_state": {"method": "r²SCAN+rVV10", "program": "dft", "energy_above_hull_meV_per_atom": 0, "band_gap_eV": 0.58, "band_gap_with_spin_orbit_eV": 0.59, "magnetic_order": "none"}, "run_times": {"this_property": ["HSE06 single point with band energies (11 atoms, 48 k-points, bands at 4 k-points): 36 s on 32 vCPUs (Intel Xeon).", "HSE06 single point with band energies (11 atoms, 15 k-points, bands at 2 k-points): 15 s on 16 vCPUs (Intel Xeon).", "HSE06+SOC single point with band energies (11 atoms, 15 k-points, bands at 2 k-points): 9.7 min on 32 vCPUs (Intel Xeon).", "Together these used 5.5 vCPU-hours."]}}